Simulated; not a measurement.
{"formula": "FrAu3S2", "space_group": "P-3m1", "property": "relaxed structure and formation energy", "method": {"name": "r²SCAN+rVV10", "program": "our DFT code", "known_error": "On compounds with a large volume per atom in our tests, it missed measured formation enthalpies by 0.06 eV per atom and volumes by 1.7% on average."}, "notes": ["A learned potential took the relaxation's first steps, and DFT finished it. No distortion of lower symmetry was looked for, except any that an order of spins or orbitals brings, so the crystal may be unstable against one.", "The values with spin–orbit coupling rest on a further run, with no atom moved. All the others leave it out. In our tests on six compounds, our DFT code and VASP differed by 0.01 eV per atom on average in the coupling's effect on the formation energy.", "The hull is built from a list of measured and predicted phases of these elements, in the same method. Most of those were relaxed by a learned potential and then loosely by DFT, which in a few left the potential's cell as it was.", "The formation energy is relative to bcc Fr (a calculated form, as the solid has never been made), fcc Au and orthorhombic S₈.", "Our list of phases has no other structure of this formula, so none was compared.", "Nearly all the compounds of Fr from which the hull is built are copies of like elements' compounds, so a missing competing phase is likelier than usual.", "Francium has no stable isotope, so this crystal is radioactive.", "The gap in r²SCAN+rVV10 is typically 20 to 30% too narrow, by our tests.", "With spin–orbit coupling a gap in r²SCAN+rVV10 is usually too narrow, so it needn't be nearer the real one than the gap without."], "structure": {"cell": {"a": 6.307, "c": 4.964}, "sites": [["Fr", "1a", 0, 0, 0], ["Au", "3f", 0.5, 0, 0.5], ["S", "2d", "1/3", "2/3", 0.2083]], "relaxed_in": "r²SCAN+rVV10", "before_relaxation": {"source": "a guess, made by putting other elements into another crystal's structure, with its cell estimated from like compounds, by learned potentials and a fit to DFT's volumes", "space_group": "P-3m1", "cell": {"a": 6.363, "c": 5.251}, "sites": [["Fr", "1a", 0, 0, 0], ["Au", "3f", 0.5, 0, 0.5], ["S", "2d", "1/3", "2/3", 0.2231]]}}, "values": {"formation_energy_eV_per_atom": -0.5, "energy_above_hull_meV_per_atom": 0, "band_gap_eV": 2.18, "gap_is_direct": false, "least_direct_gap_eV": 2.31, "density_g_per_cm3": 8.53, "volume_Å3_per_atom": 28.5, "magnetic_order": "none", "formation_energy_with_spin_orbit_eV_per_atom": -0.483, "band_gap_with_spin_orbit_eV": 2.03, "least_direct_gap_with_spin_orbit_eV": 2.03, "dimensions_of_bonding": 3, "is_polar": false, "nearest_neighbours_Å": {"Au–S": 2.33, "Fr–S": 3.79}, "neighbours": {"Fr": "6 S at 3.79 Å", "Au": "2 S at 2.33 Å (180° apart)", "S": "3 Au at 2.33 Å and 3 Fr at 3.79 Å"}, "shortest_distances_of_other_pairs_Å": {"Au–Au": 3.15}, "lowest_mixture_of_other_formulas": [{"formula": "Fr4Au6S5", "space_group": "P31m", "share_of_atoms": 0.625, "formation_energy_eV_per_atom": -0.711, "structure_is_by_analogy": true}, {"formula": "AuS", "space_group": "C2/m", "share_of_atoms": 0.25, "formation_energy_eV_per_atom": -0.089, "structure_is_from": "our own calculations"}, {"formula": "Au", "share_of_atoms": 0.125}], "energy_above_that_mixture_meV_per_atom": -33}, "notes_on_the_results": {"notes": ["The relaxed crystal is itself among the listed phases, one built by analogy with a form of CsAu₃S₂.", "No moments survive from a start with parallel spins.", "The band gap is indirect, from A to M. The least direct gap lies at A."]}, "run_times": {"relaxation_and_ground_state": ["The learned potential PET-MAD, first guess at the structure, which DFT may not use (6 atoms): 10 s on 4 vCPUs (Intel Xeon).", "Our DFT code, r²SCAN+rVV10 single point, 3 runs (6 atoms): from 15 s (48 k-points) to 32 s (60 k-points, spin-polarised) on 4 vCPUs (Intel Xeon), summing to 76 s.", "Our DFT code, r²SCAN+rVV10 relaxation (6 atoms, 60 k-points, 8 steps): 1.9 min on 4 vCPUs (Intel Xeon).", "Our DFT code, r²SCAN+rVV10 single point with band energies, 2 runs (6 atoms, 80 k-points): 14 s (bands at 17 k-points) and 21 s (bands at 69 k-points) on 4 vCPUs (Intel Xeon).", "Our DFT code, r²SCAN+rVV10+SOC single point with band energies (6 atoms, 48 k-points, bands at 9 k-points): 1.8 min on 4 vCPUs (Intel Xeon).", "Our DFT code, r²SCAN+rVV10+SOC single point with band energies (6 atoms, 48 k-points, with a search for the band edges over many further k-points): 67 s on 16 vCPUs (Intel Xeon).", "Together these used 41 vCPU-minutes."]}}